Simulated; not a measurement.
{"formula": "MgHf5Ru6", "space_group": "Immm", "property": "orbital make-up of the electronic states", "method": {"name": "r²SCAN, with Löwdin's projections of the states", "program": "our DFT code", "known_error": "In our tests on 61 crystals, our DFT code and VASP agreed within 0.05 eV on a centre and 1 point on a share nine times in ten, but another choice of orbitals often changes a share by 10 to 60% of itself, and typically moves a centre by 0.1 eV, or by 0.3 for an early metal's d and 0.7 for a metal's p."}, "notes": ["Our DFT code projects the states on free atoms' orbitals, made orthogonal by Löwdin's method, and our own script averages over energy, so counts and shares are approximate.", "A shell's centre is the mean energy of the middle 80% of its filled states, over all its element's atoms, and its marks are the means around their 10% and 90% points. Its count includes its share of the bonds, so a formally empty shell has one too.", "Energies are from the Fermi level, and states are counted down to −12 eV, or −17 for Hf 5d. A shell may have gaps between its marks, so its centre is a mean and needn't be a level. Weight in a distant band can pull a mark far out, and the centre too.", "Densities of states are of both spins, and are converged to about 5%, except beside narrow peaks and in dips. Those at the Fermi level are averaged over about 0.1 eV, so beside a steep edge they take in its tail.", "The rest of the states lies in shells that aren't named, such as most elements' outer s, or in no orbital, as between the atoms. Most metals' empty p shells aren't projected on, so their neighbours' counts and shares take in part of that weight.", "These states are calculated without spin–orbit coupling, which would split Hf 5d."], "structure": {"cell": {"a": 4.536, "b": 6.425, "c": 13.574}, "sites": [["Mg", "2a", 0, 0, 0], ["Hf", "2d", 0.5, 0, 0.5], ["Hf", "4i", 0, 0, 0.3321], ["Hf", "4j", 0.5, 0, 0.1601], ["Ru", "4h", 0, 0.2435, 0.5], ["Ru", "8l", 0, 0.2527, 0.1685]], "relaxed_in": "r²SCAN", "starting_structure": "a guess, made by putting other elements into another crystal's structure, and relaxing or resizing it with learned potentials"}, "values": {"filled_shells": {"Hf 5d": {"electrons_per_atom": 2.9, "centre_eV": -2.55, "lower_mark_eV": -4.2, "upper_mark_eV": -0.7}, "Ru 4d": {"electrons_per_atom": 7.5, "centre_eV": -2.19, "lower_mark_eV": -3.9, "upper_mark_eV": -0.8}}, "states_at_the_fermi_level_per_eV_per_atom": 0.34, "mean_states_per_eV_per_atom_in_ranges_from_the_fermi_level": {"−1.5 to 0 eV": 1.08, "−0.3 to 0 eV": 0.46, "0 to 0.3 eV": 0.27, "0 to 1.5 eV": 0.24}, "shares_at_the_fermi_level_percent": {"Ru 4d": 37, "Hf 5d": 33, "the rest": 30}, "states_at_the_fermi_level_per_eV_per_atom_of_its_element": {"Hf 5d": 0.27, "Ru 4d": 0.25}}, "ground_state": {"method": "r²SCAN", "program": "our DFT code", "energy_above_hull_meV_per_atom": 0, "magnetic_order": "none"}, "notes_on_the_results": {"notes": ["Within 1.5 eV of the Fermi level the density of states, per eV and atom and averaged over about 0.1 eV, is highest (1.76) at −1.40 eV. Within 1.5 eV of the Fermi level it is lowest (0.097) at +0.90 eV."]}, "run_times": {"this_property": ["Our DFT code, r²SCAN single point with density of states (12 atoms, 8×8×8 k-mesh, 15×15×15 k-mesh for the density of states): 77 s on 16 vCPUs (AMD EPYC)."]}}